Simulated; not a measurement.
{"title": "Diffusion of O through Au, as an interstitial", "series": ["Light impurities in Au, between the sites", "O in elemental metals, between the sites"], "method": "Plane-wave PAW DFT in VASP 6.6.1, in a neutral periodic cell of the ideal crystal, of fixed size, with no spin–orbit coupling. The supercells have no spin, though PBEsol tested the guest's main structures for a moment. The learned potentials PET-MAD-S 1.6 and PET-OMat-S 1.0 proposed structures and shaped the optimiser's steps, and give none of the values. r²SCAN relaxed them with quicker settings: a coarse 2×2×2 k-mesh, a smearing of 0.2 eV, a cutoff of 400 eV, and softer PAW datasets, some with fewer semicore shells. Those also gave the guest's force constants, by central differences with the host held still. Its final energies are single points at 500 eV, with the recommended or harder datasets, on a 5×5×5 mesh in the coarse mesh's density (Harris's energy), extrapolated from a smearing of 0.1 eV to none. For those each structure was given any symmetry that it had within 0.1 Å, and stretched to those datasets' lattice, which was relaxed at 800 eV. r²SCAN+rVV10, PBEsol and RPBE gave single points at those structures on the coarse mesh, stretched to each one's own lattice (for r²SCAN+rVV10 only to first order, by the pressure), and take r²SCAN's correction for the mesh and its force constants. Each relaxed its own gases and elements.", "search": "Between them the potentials found 5 forms and tried 35 paths. r²SCAN's runs on those that could matter numbered 3 for single points, 1 for relaxations and 1 for searches for saddles. Each new saddle that converged was followed down to its ends. Twenty random cases were searched again, harder and from another seed but with the same potentials. They gave no path that was over 0.02 eV (1%) lower. The guest may push out a host atom that stays near, but the crystal has no other defect. In a real film, grain boundaries are often much faster than the lattice.", "definitions": "A migration barrier is the highest saddle of the lowest path found on which the guest can travel without end in those directions, over its lowest form. Directions are on the conventional cell's three axes. The diffusivity is a lone interstitial's, from harmonic transition-state theory for each hop found, summed over the crystal's network of them. It counts only the guest's own vibrations, and leaves out the host's, tunnelling, recrossing, expansion, melting and changes of phase. The theory fails where a barrier is under a few kT, and an error of 0.1 eV is 0.75 decades at 400 °C. The activation energy and D₀ are those of the tangent to ln D against 1/kT. The permeability is the interstitials' steady flux times a film's thickness, with 1 bar of each named gas on one side and no guest on the other. It assumes a dilute solution, surfaces in equilibrium with the gases, and that no compound of the guest forms, so under a reactive gas it's only a coefficient, to be scaled down to the guest's real activity. A relaxation volume is the defect's swelling of the crystal at a fixed shape: the rise in the cell's pressure times its volume, over the bulk modulus for an even scaling of the perfect crystal. A free crystal's can differ much where the crystal is anisotropic or its atoms shift under pressure, and a small one even in sign. The strain energy is roughly what the even swelling would release, and hasn't been taken off.", "known_errors": "The main method was set against measurements of B, C, N or O in metals, few of which are the metals of chips: 17 activation energies were off by 11% on average (0.16 eV, at worst 0.59, and 8 too high), and their changes between hosts by 43%, with the right sign in 26 of the 27 large ones; 14 diffusivities were off by 1.3 decades on average (at worst 2.8, and 2 too high). That missed our marks for the diffusivities. Any other quantity here is unchecked. In tests, a still finer mesh moved barriers by up to 0.04 eV (3%) in eight cases, harder datasets at 600 eV by up to 0.01 eV (1%) in six, and a self-consistent density by as much in five. The fine mesh's own correction can be 0.2 eV (about 10%), so the path that the coarse one chose may not be quite the lowest. The cell's size wasn't tested. Relaxation volumes come from the coarse mesh, and were up to 12% off for five interstitials, and probably about 20% for copper's vacancy, though one doubtful test gave 50%. A hop that seemed to lie well under the highest had only one single point, which can miss its top.", "host": {"name": "Au", "structure": "face-centred cubic", "space_group": "Fm-3m (225)", "r²SCAN lattice constants, Å": [4.127, 4.127, 4.127], "r²SCAN bulk modulus, under a uniform stretch with no relaxation, GPa": 154, "supercell": "108 sites, about 12 Å or more from their images"}, "traps": "In r²SCAN, a vacancy binds this guest by 0.38 eV. With vacancies in equilibrium, r²SCAN has only about 10^-1 of the guests as interstitials at 400 °C. So a measured diffusivity would be that much lower, unless the guest moves faster with vacancies, which wasn't calculated. Such traps lower the effective diffusivity, but not the steady permeation by interstitials.", "values": {"migration barrier in all three dimensions, eV": {"static": {"r²SCAN": 0.55, "r²SCAN+rVV10": 0.54, "PBEsol": 0.57, "RPBE": 0.52}, "with zero-point energies": {"r²SCAN": 0.52, "r²SCAN+rVV10": 0.52, "PBEsol": 0.54, "RPBE": 0.49}}, "agreement": "r²SCAN, r²SCAN+rVV10, PBEsol and RPBE put the lowest static barrier from 0.52 to 0.57 eV, a spread of 9% of r²SCAN's value.", "diffusivity": {"log₁₀ D, with D in m²/s": {"100 °C": {"r²SCAN": -13.6, "r²SCAN+rVV10": -13.5, "PBEsol": -13.9, "RPBE": -13.2}, "400 °C": {"r²SCAN": -10.3, "r²SCAN+rVV10": -10.3, "PBEsol": -10.5, "RPBE": -10.1}, "800 °C": {"r²SCAN": -8.8, "r²SCAN+rVV10": -8.8, "PBEsol": -8.9, "RPBE": -8.7}}, "activation energy at 400 °C, eV": {"r²SCAN": 0.54, "r²SCAN+rVV10": 0.54, "PBEsol": 0.56, "RPBE": 0.51}, "log₁₀ D₀ at 400 °C, with D₀ in m²/s": {"r²SCAN": -6.3, "r²SCAN+rVV10": -6.3, "PBEsol": -6.3, "RPBE": -6.3}}, "log₁₀ of the permeability, in atoms m⁻¹ s⁻¹": {"under O₂": {"100 °C": {"r²SCAN": -5.4, "r²SCAN+rVV10": -4.8, "PBEsol": -7.6, "RPBE": -9.0}, "400 °C": {"r²SCAN": 5.2, "r²SCAN+rVV10": 5.5, "PBEsol": 3.9, "RPBE": 3.2}, "800 °C": {"r²SCAN": 10.1, "r²SCAN+rVV10": 10.3, "PBEsol": 9.4, "RPBE": 8.9}}, "under H₂O and H₂": {"100 °C": {"r²SCAN": -33.6, "r²SCAN+rVV10": -33.1, "PBEsol": -37.9, "RPBE": -35.7}, "400 °C": {"r²SCAN": -9.4, "r²SCAN+rVV10": -9.0, "PBEsol": -11.7, "RPBE": -10.5}, "800 °C": {"r²SCAN": 2.1, "r²SCAN+rVV10": 2.3, "PBEsol": 0.6, "RPBE": 1.3}}}}, "the lowest form, in r²SCAN": {"form": "The guest lies 1.78 Å from the nearest site, which is one of Au.", "guest's nearest atoms' distances, Å": {"Au": [2.14, 2.14, 2.14, 2.14]}, "guest's Bader charge, e": -0.86, "guest's Bader volume, Å³": 9.5, "quanta of the guest's vibrations, meV": [47, 47, 47], "relaxation volume, Å³": 14.0, "strain energy of the fixed cell, eV": 0.05, "atoms around the guest (x y z from it, Å)": "Au 1.24 1.24 1.24; Au -1.24 -1.24 1.24; Au 1.24 -1.24 -1.24; Au -1.24 1.24 -1.24; Au 1.03 1.03 -3.10; Au -1.03 -1.03 -3.10; Au 1.03 -1.03 3.10; Au -1.03 1.03 3.10; Au -3.10 1.03 1.03; Au 3.10 -1.03 1.03; Au 1.03 -3.10 1.03; Au -1.03 3.10 1.03; Au -3.10 -1.03 -1.03; Au 3.10 1.03 -1.03; Au 1.03 3.10 -1.03; Au -1.03 -3.10 -1.03"}, "the highest saddle for travel in all three dimensions, in r²SCAN": {"on a hop in which": "the guest moves 1.77 Å", "form": "The guest lies 1.78 Å from the nearest site, which is one of Au.", "guest's nearest atoms' distances, Å": {"Au": [2.16, 2.16, 2.16, 2.59, 2.59, 2.59]}, "guest's Bader charge, e": -0.87, "guest's Bader volume, Å³": 9.3, "quanta of the guest's vibrations across the path, meV": [44, 44], "relaxation volume, Å³": 13.6, "strain energy of the fixed cell, eV": 0.05, "atoms around the guest (x y z from it, Å)": "Au -0.49 -0.49 2.05; Au 2.05 -0.49 -0.49; Au -0.49 2.05 -0.49; Au -0.38 -0.38 -2.53; Au -2.53 -0.38 -0.38; Au -0.38 -2.53 -0.38; Au 1.72 1.72 1.72; Au 1.69 1.69 -2.41; Au -2.41 1.69 1.69; Au 1.69 -2.41 1.69"}, "path": {"about": "These hops can be repeated without end, with any steps between forms that differ by under 0.35 Å, which are taken to have no barrier and aren't listed. Energies here are r²SCAN's with the quicker settings, which can be 0.1 eV or more off, over form A, which is the lowest. A form with no energy wasn't fully relaxed in DFT, and its shape may be a learned potential's.", "forms": {"A": {"energy, eV": 0.0, "form": "The guest lies 1.78 Å from the nearest site, which is one of Au.", "guest's nearest atoms' distances, Å": {"Au": [2.14, 2.14, 2.14, 2.14]}}, "B": {"energy, eV": null, "form": "The guest lies 2.03 Å from the nearest site, which is one of Au.", "guest's nearest atoms' distances, Å": {"Au": [2.27, 2.28, 2.28, 2.29, 2.29, 2.31]}}}, "hops": [{"from": "A", "to": "B", "in which": "the guest moves 1.77 Å", "top, eV": 0.47}, {"from": "B", "to": "A", "in which": "the guest moves 1.77 Å", "top, eV": 0.47}]}, "run_times": ["a perfect crystal, relaxed in r²SCAN in VASP, 3 runs (1 atoms): 52 to 102 s each on 32 vCPUs (AMD EPYC).", "a perfect crystal, relaxed in PBEsol in VASP, 2 runs (1 atoms): 42 to 45 s each on 32 vCPUs (AMD EPYC).", "a perfect crystal, relaxed in RPBE in VASP, 2 runs (1 atoms): 50 to 63 s each on 32 vCPUs (AMD EPYC).", "a perfect crystal, relaxed in r²SCAN+rVV10 in VASP, 2 runs (1 atoms): 89 to 118 s each on 32 vCPUs (AMD EPYC).", "a reference gas, relaxed in r²SCAN in VASP, with its vibrations, 3 runs (2 to 3 atoms): 197 to 478 s each on 16 vCPUs (AMD EPYC).", "a reference gas, relaxed in PBEsol in VASP, with its vibrations, 3 runs (2 to 3 atoms): 195 to 297 s each on 16 vCPUs (AMD EPYC, Intel Xeon).", "a reference gas, relaxed in RPBE in VASP, with its vibrations, 3 runs (2 to 3 atoms): 90 to 297 s each on 16 vCPUs (AMD EPYC, Intel Xeon).", "a reference gas, relaxed in r²SCAN+rVV10 in VASP, with its vibrations, 3 runs (2 to 3 atoms): 550 to 1,077 s each on 16 vCPUs (AMD EPYC).", "single points in r²SCAN and r²SCAN+rVV10 in VASP, with Bader charges by critic2, and r²SCAN's levels on the fine mesh, 3 runs (108 to 109 atoms): 2,067 to 2,576 s each on 32 vCPUs (AMD EPYC, Intel Xeon).", "a PBEsol single point in VASP, on the coarse mesh, 3 runs (108 to 109 atoms): 566 to 1,094 s each on 16 vCPUs (AMD EPYC, Intel Xeon).", "a RPBE single point in VASP, on the coarse mesh, 3 runs (108 to 109 atoms): 632 to 1,129 s each on 16 vCPUs (AMD EPYC).", "a search for forms and paths with the learned potential PET-MAD-S 1.6, which only proposes structures (109 atoms): 411 s on 8 vCPUs (AMD EPYC).", "a search for forms and paths with the learned potential PET-OMat-S 1.0, which only proposes structures (109 atoms): 277 s on 8 vCPUs (AMD EPYC).", "the choice of the next runs, with any further paths from the learned potential PET-MAD-S 1.6, 3 runs: 2 to 3 s each on 4 vCPUs (AMD EPYC, Intel Xeon).", "a r²SCAN single point in VASP, to screen a proposed structure, 3 runs (109 atoms): 558 to 676 s each on 16 vCPUs (AMD EPYC).", "a r²SCAN relaxation in VASP, with the guest's force constants (109 atoms): 1,810 s on 32 vCPUs (Intel Xeon).", "a r²SCAN search for a saddle in VASP, with the guest's force constants and a descent to its ends (109 atoms): 5,679 s on 32 vCPUs (Intel Xeon).", "PBEsol single points in VASP, with and without spin, 2 runs (109 atoms): 3,033 to 5,651 s each on 16 vCPUs (AMD EPYC)."]}